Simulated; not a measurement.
{"formula": "BaAgB9O15", "space_group": "R3c", "property": "band gap", "method": {"name": "HSE06, without phonons or spin–orbit coupling, but for the values that name the coupling", "program": "dft", "known_error": "In our tests on crystals other than halides to which it gave 4 to 6 eV, HSE06 missed 14 measured band gaps by 0.4 eV on average, nearly always too narrow, and 28 edges of absorption by as much, either way."}, "notes": ["The change that spin–orbit coupling makes to the gap is from HSE06 made self-consistent with it."], "values": {"band_gap_eV": 5.82, "gap_type": "direct", "valence_top_at": "Γ", "conduction_bottom_at": "Γ", "least_direct_gap_eV": 5.82, "band_gap_with_spin_orbit_eV": 5.72, "least_direct_gap_with_spin_orbit_eV": 5.72}, "structure": {"cell": {"a": 11.238, "c": 17.462}, "sites": [["Ag", "6a", 0, 0, 0.009], ["Ba", "6a", 0, 0, 0.2153], ["B", "18b", 0.0539, 0.4504, 0.0374], ["B", "18b", 0.1075, 0.3351, 0.7636], ["B", "18b", 0.1188, 0.3804, 0.1528], ["O", "18b", 0.0082, 0.2522, 0.1481], ["O", "18b", 0.0866, 0.4097, 0.3804], ["O", "18b", 0.094, 0.5353, 0.976], ["O", "18b", 0.1507, 0.4744, 0.0936], ["O", "18b", 0.2041, 0.4272, 0.2143]], "relaxed_in": "r²SCAN", "starting_structure": "a guess, made by putting other elements into another crystal's structure, and relaxing or resizing it with learned potentials"}, "ground_state": {"method": "r²SCAN", "program": "dft", "energy_above_hull_meV_per_atom": 0, "band_gap_eV": 4.4, "magnetic_order": "none"}, "run_times": {"this_property": ["HSE06 single point with band energies (52 atoms, 3×3×3 k-mesh, bands at 3 k-points): 73 s on 32 vCPUs (AMD EPYC).", "HSE06 single point with band energies (52 atoms, 9 k-points, bands at 3 k-points): 67 s on 16 vCPUs (AMD EPYC).", "r²SCAN+SOC single point with band energies (52 atoms, 3×3×3 k-mesh, with a search for the band edges over many further k-points): 40 s on 16 vCPUs (AMD EPYC).", "HSE06+SOC single point (52 atoms, 9 k-points): 1.8 min on 32 vCPUs (AMD EPYC).", "Together these used 2.1 vCPU-hours."]}}